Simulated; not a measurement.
{"formula": "Rb2Na4Be2O5", "space_group": "P4_2/mnm", "property": "effective masses", "method": {"name": "r²SCAN without spin–orbit coupling or phonons, as the bare bands' conductivity masses, averaged over each edge's carriers at 300 K", "program": "The DFT code and BoltzTraP2 26.3.1", "known_error": "We have no test on bands as narrow as its holes', whose masses depend strongly on the functional, and whose real carriers often hop as small polarons, while in our tests the electrons' masses of 12 semiconductors were 8% off HSE06's."}, "notes": ["A carrier's mass is the harmonic mean over directions.", "The distance to the next band is the least at one k-point, among the states within 0.1 eV of the edge.", "A density-of-states mass gives the effective density of states at 300 K, and can lie under the conductivity mass where a band isn't parabolic.", "The remaining notes are on the crystal's structure and ground state.", "The gap in r²SCAN is typically 20 to 30% too narrow, by our tests."], "values": {"electron_mass_mₑ": 0.43, "electron_masses_by_direction_mₑ": {"in the ab plane": 0.41, "along c": 0.47}, "electron_density_of_states_mass_mₑ": 0.42, "effective_density_of_conduction_states_at_300_K_per_cm3": 6.9e+18, "conduction_bottom_at": "Γ", "distance_to_the_next_conduction_band_eV": 1.31, "hole_mass_mₑ": 16, "hole_masses_by_direction_mₑ": {"in the ab plane": 16, "along c": 16}, "hole_density_of_states_mass_mₑ": 14, "effective_density_of_valence_states_at_300_K_per_cm3": 1.3e+21, "valence_top_at": "Γ", "distance_to_the_next_valence_band_eV": 0.0}, "structure": {"cell": {"a": 6.09, "c": 9.814}, "sites": [["Rb", "4f", 0.3154, 0.3154, 0], ["Na", "4d", 0, 0.5, 0.25], ["Na", "4e", 0, 0, 0.2276], ["Be", "4g", 0.1832, 0.8168, 0], ["O", "2a", 0, 0, 0], ["O", "8j", 0.2332, 0.2332, 0.359]], "relaxed_in": "r²SCAN", "starting_structure": "a guess, made by putting other elements into another crystal's structure, and relaxing or resizing it with learned potentials"}, "ground_state": {"method": "r²SCAN", "program": "dft", "energy_above_hull_meV_per_atom": 0, "magnetic_order": "none"}, "run_times": {"this_property": ["r²SCAN single point with band energies, 6 runs (26 atoms, 36 k-points): from 8 s (bands at 24 k-points) to 38 s (bands at 320 k-points) on 16 vCPUs (Intel Xeon), summing to 1.9 min.", "r²SCAN single point with band energies (26 atoms, 36 k-points, bands at 1 k-point): 12 s on 4 vCPUs (Intel Xeon).", "BoltzTraP2, band interpolation and Boltzmann transport (26 atoms, 7 bands, 164 irreducible k-points): 8 s on 4 vCPUs (AMD EPYC).", "Together these used 33 vCPU-minutes."]}}